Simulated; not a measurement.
{"formula": "Sr2TeSe5", "space_group": "P2_12_12", "property": "effective masses", "method": {"name": "r²SCAN+rVV10 without spin–orbit coupling or phonons, as the bare bands' conductivity masses, averaged over each edge's carriers at 300 K", "program": "The DFT code and BoltzTraP2 26.3.1"}, "notes": ["A carrier's mass is the harmonic mean over directions.", "The distance to the next band is the least at one k-point, among the states within 0.1 eV of the edge.", "Spin–orbit coupling on its heavy atoms can change the masses markedly.", "Coordinates of k are in the reciprocal axes of the conventional cell."], "caution": "Some of these results are doubtful; see the notes after them.", "values": {"electron_mass_mₑ": 0.45, "electron_masses_by_direction_mₑ": {"along c": 0.19, "along b": 0.84, "along a": 3.8}, "electron_density_of_states_mass_mₑ": 0.96, "effective_density_of_conduction_states_at_300_K_per_cm3": 2.4e+19, "conduction_bottom_at": "Γ", "distance_to_the_next_conduction_band_eV": 0.0, "hole_mass_mₑ": 0.85, "hole_masses_by_direction_mₑ": {"along a": 0.48, "along b": 1.1, "along c": 1.9}, "hole_density_of_states_mass_mₑ": 2.6, "effective_density_of_valence_states_at_300_K_per_cm3": 1e+20, "valence_top_at": "near k = (0.28, 0, 0.48)", "distance_to_the_next_valence_band_eV": 0.0}, "structure": {"cell": {"a": 12.695, "b": 16.472, "c": 4.144}, "sites": [["Sr", "4c", 0.1293, 0.1796, 0.4956], ["Sr", "4c", 0.2443, 0.9302, 0.4941], ["Te", "4c", 0.0538, 0.6232, 0.9918], ["Se", "2a", 0, 0, 0.3474], ["Se", "2b", 0, 0.5, 0.5427], ["Se", "4c", 0.0513, 0.8872, 0.0075], ["Se", "4c", 0.1022, 0.7292, 0.5403], ["Se", "4c", 0.1534, 0.3169, 0.9985], ["Se", "4c", 0.2446, 0.0698, 0.991]], "relaxed_in": "r²SCAN+rVV10", "starting_structure": "a guess, made by putting other elements into another crystal's structure, and relaxing or resizing it with learned potentials"}, "ground_state": {"method": "r²SCAN+rVV10", "program": "dft", "energy_above_hull_meV_per_atom": 0, "magnetic_order": "none"}, "notes_on_the_results": {"notes": ["With spin–orbit coupling the conduction bottom is at a point near k = (0.17, 0, 0), so the electrons' masses may differ from these.", "The gap of these bands, 0.11 eV, is well under HSE06's with spin–orbit coupling, 0.29, so a light band's mass is probably too light.", "The remaining notes are on the crystal's structure and ground state.", "The ground state's band edges weren't searched for again with spin–orbit coupling, so its gap with that may be too wide.", "In r²SCAN+rVV10, a gap as narrow as this crystal's is often half the real one, or less."], "on_the_method": {"known_error": "These bands' gap is far from HSE06's, which our tests don't cover, and a light band's mass can then be off by a factor of two or more."}}, "run_times": {"this_property": ["r²SCAN+rVV10 single point with band energies, 7 runs (32 atoms, 28 k-points): from 21 s (bands at 1 k-point) to 6.5 min (bands at 320 k-points) on 16 vCPUs (AMD EPYC), summing to 24 min.", "BoltzTraP2, band interpolation and Boltzmann transport (32 atoms, 6 bands, 622 irreducible k-points): 11 s on 4 vCPUs (AMD EPYC).", "Together these used 6.5 vCPU-hours."]}}